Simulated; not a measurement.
{"formula": "Nb6Ir7Al16", "space_group": "Fm-3m", "property": "orbital make-up of the electronic states", "method": {"name": "r²SCAN, with Löwdin's projections of the states", "program": "our DFT code", "known_error": "In our tests on 61 crystals, our DFT code and VASP agreed within 0.05 eV on a centre and 1 point on a share nine times in ten, but another choice of orbitals often changes a share by 10 to 60% of itself, and typically moves a centre by 0.1 eV, or by 0.3 for an early metal's d and 0.7 for a metal's p."}, "notes": ["Our DFT code projects the states on free atoms' orbitals, made orthogonal by Löwdin's method, and our own script averages over energy, so counts and shares are approximate.", "A shell's centre is the mean energy of the middle 80% of its filled states, over all its element's atoms, and its marks are the means around their 10% and 90% points. Its count includes its share of the bonds, so a formally empty shell has one too.", "Energies are from the Fermi level, and states are counted down to −12 eV, or −17 for Nb 4d and Al 3p. A shell may have gaps between its marks, so its centre is a mean and needn't be a level. Weight in a distant band can pull a mark far out, and the centre too.", "Densities of states are of both spins, and are converged to about 5%, except beside narrow peaks and in dips. Those at the Fermi level are averaged over about 0.1 eV, so beside a steep edge they take in its tail.", "The rest of the states lies in shells that aren't named, such as most elements' outer s, or in no orbital, as between the atoms. Most metals' empty p shells aren't projected on, so their neighbours' counts and shares take in part of that weight.", "These states are calculated without spin–orbit coupling, which would split Ir 5d."], "values": {"filled_shells": {"Nb 4d": {"electrons_per_atom": 4.2, "centre_eV": -2.26, "lower_mark_eV": -5.4, "upper_mark_eV": -0.7}, "Ir 5d": {"electrons_per_atom": 8.2, "centre_eV": -3.68, "lower_mark_eV": -5.8, "upper_mark_eV": -1.6}, "Al 3p": {"electrons_per_atom": 2.2, "centre_eV": -4.25, "lower_mark_eV": -8.4, "upper_mark_eV": -1.0}}, "states_at_the_fermi_level_per_eV_per_atom": 0.4, "mean_states_per_eV_per_atom_in_ranges_from_the_fermi_level": {"−1.5 to 0 eV": 0.48, "−0.3 to 0 eV": 0.36, "0 to 0.3 eV": 0.33, "0 to 1.5 eV": 0.49}, "shares_at_the_fermi_level_percent": {"Nb 4d": 46, "Al 3p": 26, "Ir 5d": 18, "the rest": 10}, "states_at_the_fermi_level_per_eV_per_atom_of_its_element": {"Nb 4d": 0.88, "Ir 5d": 0.29, "Al 3p": 0.19}}, "structure": {"cell": {"a": 12.074}, "sites": [["Nb", "24e", 0.3167, 0, 0], ["Ir", "4a", 0, 0, 0], ["Ir", "24d", 0, 0.25, 0.25], ["Al", "32f", 0.1198, 0.1198, 0.1198], ["Al", "32f", 0.3377, 0.3377, 0.3377]], "relaxed_in": "r²SCAN", "starting_structure": "a guess, made by putting other elements into another crystal's structure, and relaxing or resizing it with learned potentials"}, "ground_state": {"method": "r²SCAN", "program": "our DFT code", "energy_above_hull_meV_per_atom": 0, "magnetic_order": "none"}, "notes_on_the_results": {"notes": ["Within 1.5 eV of the Fermi level the density of states, per eV and atom and averaged over about 0.1 eV, is highest (0.91) at −1.15 eV. It stays above half of that from −1.43 to −0.63 eV. Within 1.5 eV of the Fermi level it is lowest (0.16) at −0.40 eV."]}, "run_times": {"this_property": ["Our DFT code, r²SCAN single point with density of states (29 atoms, 5×5×5 k-mesh, 10×10×10 k-mesh for the density of states): 29 s on 16 vCPUs (Intel Xeon)."]}}